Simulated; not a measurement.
{"formula": "CaPdF5", "space_group": "C2/c", "property": "phonon spectrum", "method": {"name": "harmonic phonons by finite displacements in r²SCAN", "program": "Our DFT code for the forces and phonopy 4.13 for the interpolation, with our own scripts for the force constants and sums", "known_error": "In our tests of r²SCAN, 11 of 136 crystals with a measured structure had an imaginary mode, and in 7 crystals whose lowest mode was at 20i to 73i cm⁻¹, VASP's lay within 9 cm⁻¹ of it."}, "notes": ["The force constants are from frozen waves at 6 distinct wavevectors, on a superlattice that is at least 11 Å across.", "The LO–TO splitting is from Born charges and ε∞ found by perturbation theory in our DFT code with PBEsol+U, on the crystal as relaxed in PBEsol+U, with a U of 3.5 eV on Pd, so the longitudinal modes and the highest frequency are less sure than the rest.", "The optical frequencies at Γ are without the shift of the longitudinal modes.", "The zone's boundary is listed only where a wave doubles the cell.", "The dispersion's lines are in the reciprocal axes of the conventional cell, and run from Γ up to the wave that doubles the primitive cell. A point with * is interpolated, which is least sure for the lowest branches, and can make a real mode imaginary. At ζ = 0 the longitudinal modes have their shift for that direction.", "A negative frequency is an imaginary one.", "Wavevectors q are in the reciprocal axes of the conventional cell.", "The remaining notes are on the crystal's structure and ground state.", "r²SCAN can choose the wrong magnetic order, or give one to a crystal that really has none."], "caution": "Some of these results are doubtful; see the notes after them.", "structure": {"cell": {"a": 9.207, "b": 6.43, "c": 8.121, "beta": 116.32}, "sites": [["Ca", "4e", 0, 0.4574, 0.25], ["Pd", "4a", 0, 0, 0], ["F", "4e", 0, 0.0972, 0.25], ["F", "8f", 0.0082, 0.3055, 0.972], ["F", "8f", 0.2338, 0.0145, 0.6202]], "relaxed_in": "r²SCAN", "starting_structure": "a guess, made by putting other elements into another crystal's structure, and relaxing or resizing it with learned potentials"}, "values": {"has_imaginary_modes": true, "most_imaginary_frequency_cm-1": -24, "most_imaginary_at": "q = (1/2, 1/2, 0)", "highest_frequency_cm-1": 670, "optical_frequencies_at_gamma_cm-1": [21, 32, 51, 90, 110, 127, 134, 154, 165, 169, 180, 182, 184, 186, 203, 212, 217, 218, 225, 229, 235, 240, 245, 256, 264, 278, 286, 292, 336, 357, 425, 449, 463, 491, 495, 566, 568, 585, 597], "highest_longitudinal_frequency_at_gamma_cm-1": 670, "frequencies_at_zone_boundary_cm-1": {"q = (1/2, 1/2, 0)": [-24, 63, 63, 68, 83, 93, 102, 107, 107, 118, 131, 144, 169, 174, 184, 193, 195, 208, 209, 212, 212, 222, 224, 237, 242, 255, 268, 276, 286, 292, 314, 324, 328, 394, 419, 467, 543, 544, 568, 569, 589, 625], "q = (1, 0, 0)": [36, 43, 46, 59, 83, 86, 90, 100, 128, 135, 153, 165, 170, 173, 178, 182, 186, 186, 201, 202, 209, 225, 228, 228, 244, 246, 256, 266, 280, 294, 324, 339, 357, 449, 463, 475, 493, 495, 566, 579, 596, 597], "q = (0, 0, 1/2)": [40, 40, 57, 57, 67, 67, 94, 94, 109, 109, 151, 151, 180, 180, 189, 189, 199, 199, 207, 207, 223, 223, 230, 230, 245, 245, 269, 269, 272, 272, 323, 323, 406, 406, 467, 467, 493, 493, 568, 568, 596, 596], "q = (1/2, 1/2, 1/2)": [46, 69, 75, 76, 79, 91, 94, 100, 106, 109, 143, 148, 173, 179, 183, 184, 199, 204, 212, 212, 218, 221, 225, 232, 242, 244, 269, 272, 287, 291, 305, 306, 345, 364, 461, 463, 545, 546, 564, 566, 599, 599], "q = (1, 0, 1/2)": [60, 60, 70, 70, 71, 71, 116, 116, 124, 124, 147, 147, 174, 174, 180, 180, 189, 189, 199, 199, 207, 207, 227, 227, 239, 239, 273, 273, 300, 300, 312, 312, 418, 418, 471, 471, 496, 496, 568, 568, 597, 597]}, "dispersion_cm-1": {"(ζ, 0, 0)": {"ζ = 0": [0, 0, 0, 21, 32, 51, 90, 110, 127, 134, 154, 165, 169, 181, 182, 185, 186, 203, 213, 217, 218, 226, 229, 235, 245, 249, 256, 264, 278, 292, 314, 336, 357, 425, 449, 463, 491, 495, 566, 585, 597, 670], "ζ = 1/2*": [20, 27, 38, 56, 60, 78, 88, 104, 116, 136, 147, 169, 175, 176, 181, 185, 189, 196, 201, 212, 219, 229, 229, 232, 233, 248, 267, 277, 279, 295, 302, 336, 359, 446, 451, 463, 493, 495, 575, 577, 581, 648], "ζ = 1": [36, 43, 46, 59, 83, 86, 90, 100, 128, 135, 153, 165, 170, 173, 178, 182, 186, 186, 201, 202, 209, 225, 228, 228, 244, 246, 256, 266, 280, 294, 324, 339, 357, 449, 463, 475, 493, 495, 566, 579, 596, 597]}, "(0, ζ, 0)": {"ζ = 0": [0, 0, 0, 21, 32, 51, 90, 110, 128, 134, 154, 165, 169, 182, 184, 186, 191, 203, 212, 218, 218, 225, 229, 235, 240, 245, 256, 278, 286, 292, 309, 340, 357, 425, 449, 463, 495, 564, 566, 568, 585, 601], "ζ = 1/2*": [35, 59, 63, 66, 71, 96, 103, 107, 110, 115, 128, 150, 172, 176, 181, 192, 201, 206, 207, 210, 222, 223, 224, 232, 242, 243, 244, 276, 285, 312, 313, 322, 324, 410, 418, 467, 543, 558, 565, 574, 591, 597], "ζ = 1": [36, 43, 46, 59, 83, 86, 90, 100, 128, 135, 153, 165, 170, 173, 178, 182, 186, 186, 201, 202, 209, 225, 228, 228, 244, 246, 256, 266, 280, 294, 324, 339, 357, 449, 463, 475, 493, 495, 566, 579, 596, 597]}, "(0, 0, ζ)": {"ζ = 0": [0, 0, 0, 21, 32, 51, 90, 110, 127, 150, 154, 165, 169, 181, 182, 184, 186, 203, 213, 217, 218, 225, 229, 235, 243, 245, 256, 264, 285, 292, 304, 336, 357, 425, 449, 490, 491, 497, 566, 585, 586, 597], "ζ = 1/4*": [28, 30, 40, 48, 48, 61, 80, 103, 115, 140, 146, 164, 175, 179, 184, 188, 190, 204, 211, 214, 217, 224, 226, 238, 243, 246, 257, 267, 278, 285, 313, 331, 377, 421, 453, 484, 492, 495, 566, 576, 592, 597], "ζ = 1/2": [40, 40, 57, 57, 67, 67, 94, 94, 109, 109, 151, 151, 180, 180, 189, 189, 199, 199, 207, 207, 223, 223, 230, 230, 245, 245, 269, 269, 272, 272, 323, 323, 406, 406, 467, 467, 493, 493, 568, 568, 596, 596]}}, "density_of_states": {"bin_width_cm-1": 40, "percent_of_modes": [2, 10, 10, 6, 13, 17, 9, 8, 3, 2, 2, 4, 2, 3, 8, 2, 0], "percent_imaginary": 0.1}, "mean_frequency_cm-1": null, "zero_point_energy_meV_per_atom": null, "vibrational_entropy_J_per_K_mol_atoms": null, "isochoric_heat_capacity_J_per_K_mol_atoms": null}, "ground_state": {"method": "r²SCAN", "program": "our DFT code", "energy_above_hull_meV_per_atom": 23, "magnetic_order": "antiferromagnetic"}, "notes_on_the_results": {"notes": ["There are imaginary modes at 1 of the 6 wavevectors that were calculated. The lowest calculated mode is 24i cm⁻¹ at q = (1/2, 1/2, 0). It has 100% of its kinetic energy on F. F moves furthest. So the crystal would probably distort at 0 K, unless zero-point motion prevents it. Heat can make such a structure stable, which harmonic phonons can't show.", "The sums over the modes don't count as values, since they need every mode to be real. With every imaginary mode, which is 0.1% of all, taken as a real one of the same size, the sums over the zone give a mean frequency of 258 cm⁻¹, a zero-point energy of 47.9 meV per atom, and at 298 K an entropy of 27.0 and a heat capacity of 21.4 J/(K·mol of atoms).", "The forces are those of its calculated antiferromagnetic order at 0 K.", "The remaining notes are on the crystal's structure and ground state.", "Without a U, the gap in r²SCAN of a compound with moments on an open d shell can be several times too narrow."]}, "run_times": {"this_property": ["Our DFT code, r²SCAN single point, 108 runs (spin-polarised): from 16 s (14 atoms, 128 k-points) to 62 s (28 atoms, 64 k-points) on 16 vCPUs (AMD EPYC), summing to 62 min.", "Our DFT code, PBEsol+U single point, 4 runs (14 atoms, spin-polarised): from 13 s (30 k-points, light settings) to 21 s (48 k-points) on 4 vCPUs (AMD EPYC), summing to 68 s.", "Our DFT code, PBEsol+U single point (14 atoms, 189 k-points, spin-polarised): 15 s on 16 vCPUs (AMD EPYC).", "Our DFT code, PBEsol+U search for the lowest filling of the orbitals, 2 runs (14 atoms, 15 k-points, spin-polarised, light settings): 10 to 11 s each on 4 vCPUs (AMD EPYC).", "Our DFT code, PBEsol+U relaxation (14 atoms, 48 k-points, spin-polarised, 6 steps): 11 s on 16 vCPUs (AMD EPYC).", "Our DFT code, PBEsol+U single point with band energies, 2 runs (14 atoms, 189 k-points, spin-polarised): 23 s (bands at 111 k-points) and 40 s (bands at 190 k-points) on 16 vCPUs (AMD EPYC).", "Our DFT code, PBEsol+U DFPT permittivity and Born charges with their ground state (14 atoms, 75 k-points, further k-points of its own for the field's response, spin-polarised): 53 s on 16 vCPUs (AMD EPYC).", "phonopy, phonon spectrum and thermal properties from given force constants (14 atoms): 6 s on 4 vCPUs (AMD EPYC).", "phonopy, phonon density of states from given force constants (14 atoms): 3 s on 4 vCPUs (AMD EPYC).", "phonopy, phonon dispersion from given force constants (14 atoms): 2 s on 4 vCPUs (AMD EPYC).", "Together these used 17 vCPU-hours."]}}